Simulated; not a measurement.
{"material": "Fm-3m Co₂MnSn(110) on Fd-3m ZnAl₂O₄(110)", "family": "metals on semiconductors and insulators", "design": {"substrate": "ZnAl2O4", "film": "Co2MnSn", "fit": 1}, "method": "One abrupt interface between two stoichiometric slabs in vacuum, at 0 K, with the film strained to the substrate. Indices are on the axes of each space group's standard setting. Each crystal was relaxed beforehand in r²SCAN+rVV10 in VASP. The learned potential PET-MAD ranked its faces and endings, and with D3 chose the arrangement, and but for magnetic metals and some other magnets set the film's thinning and inner displacements and each slab's far face, which DFT holds as they are. r²SCAN+rVV10 in our DFT code (PAW, 480 eV, dipole correction) relaxed up to 6 Å on each side of the interface, and the same atoms of each slab alone, for up to three pairs of endings. The values are those of the pair with the highest work of separation less the cost of its two cuts, which is the potential's less what the bare slabs gain in DFT. Band edges are those of the unstrained bulk crystals in HSE06, plus any spin–orbit shift from r²SCAN in VASP, lined up by the atoms' potentials in each slab's middle, and followed to the interface along any field there.", "check_against_measurements": {"summary": "The barriers were compared with published measurements on 249 pairs, whatever face was measured and with a pair's two barriers related by its measured gap, and were 0.45 eV off for electrons and 0.53 for holes (root mean square), with the largest misses on wide gaps. Their differences between two substrates under one metal beat predicting none, though for electrons only narrowly without the gaps of over 5 eV, but those between two metals on one substrate didn't: they were 0.44 eV off against 0.38, though 70% of those measured at 0.2 eV or more had the right sign. The works were compared with those of 62 pairs, mostly from liquid drops on ceramics or glass and then raised by 28% (the median by which the solid metals' calculated surface energies exceed their liquids' measured surface tensions), and were 0.76 J/m² too high on average, most of all on nitrides, SiC and diamond, and their differences were worse than predicting none (1.04 against 0.54 J/m²). The dipole is unchecked. Where two metals' barriers were calculated to differ by 0.65 eV or more, the measured difference was typically a third of that, so a ranking of metals is the calculation's, and may not hold in real contacts. The 25 electron barriers that were calculated at 0.6 eV or less, with 1.5 eV or more for holes, were 0.5 eV too low on average. About a fifth of the library was added after this comparison: most of its magnets, ordered alloys and semimetals, every crystal of over 24 atoms, and those with Pr, Nd or a noble gas. Eleven electron barriers with those metals, seven of them Cr's, were then 0.77 eV off, or 0.43 without Cr on BN, which was 2.2 eV too low. Three more were stopped unfinished.", "properties": {"electron barrier": {"bar": "missed, with an error in a change of substrate of 0.63 eV, against a bar of 0.40 and 1.31 for predicting no change", "least_change_taken_as_resolved": "0.65 eV"}, "hole barrier": {"bar": "missed, with an error in a change of substrate of 0.80 eV, against a bar of 0.40 and 1.71 for predicting no change", "least_change_taken_as_resolved": "0.8 eV"}}, "failed": {"a barrier's change between two metals on one substrate": "an error of 0.44 eV, against a bar of 0.40 and 0.38 for predicting no change", "work of separation": "an error in a change of 1.04 J/m², against a bar of 0.45 and 0.54 for predicting no change"}}, "known_limit": "Against measurements of liquid metals on crystals with a gap, this method's works of separation did worse than predicting no change. They are those of ideal, clean faces, and can be many times the measured ones, above all on diamond, SiC and nitrides. Our DFT code often warns that a k-mesh, which is shifted off Γ, lacks the crystal's symmetry. For 107 bulk crystals with that warning, the HSE06 gaps were within 0.1 eV of VASP's. Its effect on the slabs is untested.", "warnings": ["r²SCAN often makes a magnetic metal's moments too large, as it may Co₂MnSn's.", "Nothing tests how far the two crystals would react in time, or whether this interface could be grown. Other faces, endings or oxygen contents can give very different values."], "caution": "Some of these results are doubtful; see the notes after them.", "substrate": {"formula": "ZnAl2O4", "space_group": "Fd-3m", "lattice_lengths_A": [8.061, 8.061, 8.061], "face": "(110)", "cells_in_the_ending": 1, "outer_planes_before_relaxing": "AlO, O at 0.3 Å, Zn₂Al₂O₄ at 1.6 Å, Al₂O₂ at 2.9 Å (the cut goes through a plane of Al₂O₂, and leaves it partly filled, with AlO)", "on_the_relaxed_bare_face": "each element's outermost atom lies at a depth of 0.0 Å for O, 0.5 Å for Al and 1.3 Å for Zn", "hse06_gap_eV": 6.04, "r2scan_rvv10_gap_without_spin_orbit_coupling_eV": 4.76, "spin_orbit_coupling_included": true, "bare_ionisation_energy_eV": 8.57, "bare_electron_affinity_eV": 2.53}, "film": {"formula": "Co2MnSn", "space_group": "Fm-3m", "lattice_lengths_A": [5.935, 5.935, 5.935], "face": "(110)", "cells_in_the_ending": 1, "outer_planes_before_relaxing": "Co₂MnSn, Co₂MnSn at 2.1 Å", "on_the_relaxed_bare_face": "each element's outermost atom lies at a depth of 0.0 Å for Sn, 0.3 Å for Co and 0.3 Å for Mn", "note": "The lattice lengths are the unstrained crystal's, and the bare levels the strained film's.", "bare_work_function_eV": 4.57}, "fit": "2 cells of Co₂MnSn(110) on 1 of ZnAl₂O₄(110), with [001] along [1-10], in 45.9 Å² and 146 atoms; the film is strained by −4.0% and −4.0% in the plane and +4.4% along its normal", "values": {"electron_barrier_eV": 2.57, "hole_barrier_eV": 3.47, "work_of_separation_J_per_m2": 1.45, "shortest_distance_across_A": 1.84, "interface_dipole_eV": -0.52}, "standard_errors": {}, "definitions": {"electron_barrier_eV": "The substrate's conduction edge less the Fermi level.", "hole_barrier_eV": "The Fermi level less the substrate's valence edge.", "work_of_separation_J_per_m2": "The energy to part the interface into two relaxed slabs, with the film still strained.", "shortest_distance_across_A": "The shortest distance between an atom of the substrate and one of the film.", "interface_dipole_eV": "How far joining raises the film's levels against the substrate's, from where a common vacuum level puts them."}, "search": ["the learned potential PET-MAD, with D3's dispersion, relaxed 32 placings, and has a work of separation of 1.78 J/m² for this one", "ZnAl₂O₄ ends, before relaxing and in one cell of its face, in AlO, O at 0.3 Å, Zn₂Al₂O₄ at 1.6 Å, Al₂O₂ at 2.9 Å (the cut goes through a plane of Al₂O₂, and leaves it partly filled, with AlO)", "Co₂MnSn ends, before relaxing and in one cell of its face, in Co₂MnSn, Co₂MnSn at 2.1 Å", "the potential has no spin, and was given Ni in place of Co and Cr in place of Mn", "in the search, magnetic Co₂MnSn kept its bulk's structure throughout"], "other_endings": [], "bonding": "shortest distance across 1.84 Å (Mn–O, the film's atom first); contacts within 1.17 times their covalent radii and 0.7 Å of both atoms' shortest: Mn–O 4.4 per nm² at 1.84–1.98 Å, Co–Al 4.4 per nm² at 2.60 Å, Sn–Zn 2.2 per nm² at 2.94 Å", "magnetism": ["bulk Co₂MnSn is ferromagnetic, with 1.0 µB on Co and 3.4 µB on Mn and 5.2 µB for each formula unit, which came lowest from 10 collinear starts in VASP's r²SCAN before it was relaxed, by 96 meV for each magnetic atom; longer and non-collinear orders weren't tried, and the real crystal's may differ", "in our DFT code's spheres, which differ from VASP's, its magnetic atoms nearest the interface have 1.1 to 1.2 µB on Co and 2.6 to 3.0 µB on Mn, against 1.3 µB on Co and 3.5 µB on Mn at the bare face; inside the slab they have 1.0 to 1.1 µB on Co and 3.3 µB on Mn", "with spins started as in the bulk, the joined cell has 64.0 µB, and its parts 66.2"], "moments_of_the_structures_atoms_bohr_magnetons": [0.0, -0.0, -0.0, -0.0, 0.0, -0.0, -0.0, -0.0, 0.0, -0.0, 0.0, 0.0, -0.0, -0.0, -0.0, -0.0, -0.0, 0.0, -0.0, 0.0, 0.0, -0.0, 0.0, -0.0, 0.0, -0.0, 0.0, 0.0, 0.0, -0.0, 0.0, 0.0, 0.0, -0.0, -0.0, -0.0, -0.0, -0.0, -0.0, -0.0, -0.0, -0.0, 0.0, -0.0, 0.0, 0.0, -0.0, 0.0, 0.0, 0.0, -0.0, 0.0, -0.0, 0.0, -0.0, 0.0, 0.0, 0.0, -0.0, -0.0, 0.0, 0.0, 0.0, -0.0, 0.0, -0.0, 0.0, -0.0, 0.0, 0.0, 0.0, -0.0, 0.0, 0.0, -0.0, 0.0, 0.0, 0.0, -0.0, 0.0, -0.0, 0.0, -0.0, -0.0, 0.0, 0.0, -0.0, 0.0, 0.01, 0.0, 0.0, -0.0, 0.01, -0.0, 0.01, 0.01, -0.01, 0.02, 1.44, 1.44, 3.57, -0.06, 1.11, 1.11, 3.3, -0.05, 1.06, 1.06, 3.27, -0.05, 1.06, 1.06, 3.27, -0.05, 1.04, 1.04, 3.13, -0.05, 1.1, 1.1, 2.97, -0.06, 1.44, 1.44, 3.56, -0.06, 1.11, 1.11, 3.3, -0.05, 1.05, 1.05, 3.27, -0.05, 1.04, 1.04, 3.25, -0.05, 1.01, 1.01, 3.13, -0.05, 1.21, 1.21, 2.6, -0.04], "structure": {"cell_A": [[5.7, 0.0, 0.0], [0.0, 8.061, 0.0], [0.0, 0.0, 46.08]], "symbols": "O Al O Zn Zn Al Al O O O O O O Al Al O O Zn Zn Al Al O O O O O O Al Al O O Zn Zn Al Al O O O O O O Al Al O O Zn Zn Al Al O O O O O O Al Al O O Zn Zn Al Al O O O O O O Al Al O O Zn Zn Al Al O O O O O O Al Al O O Zn Zn Al Al O O O O O Al O Co Co Mn Sn Co Co Mn Sn Co Co Mn Sn Co Co Mn Sn Co Co Mn Sn Co Co Mn Sn Co Co Mn Sn Co Co Mn Sn Co Co Mn Sn Co Co Mn Sn Co Co Mn Sn Co Co Mn Sn", "substrate_atoms": 98, "positions_from_the_learned_potential_A": [[2.87, 4.61, 6.58], [2.85, 3.01, 7.11], [2.85, 1.2, 7.06], [2.85, 5.99, 7.89], [5.7, 3.91, 8.47], [1.57, 0.88, 8.4], [4.13, 0.88, 8.41], [4.17, 2.83, 8.34], [4.33, 7.19, 8.33], [1.53, 2.83, 8.33], [1.37, 7.19, 8.33], [2.85, 1.16, 9.68], [0.0, 0.92, 9.39], [0.0, 7.0, 9.53], [2.85, 3.04, 9.8], [2.85, 4.9, 9.84], [0.0, 5.15, 9.84], [5.7, 1.97, 11.1], [2.85, 7.97, 11.18], [4.26, 5.07, 11.11], [1.44, 5.07, 11.11], [1.24, 6.94, 11.12], [1.56, 3.13, 11.15], [4.46, 6.94, 11.12], [4.14, 3.14, 11.15], [0.0, 5.15, 12.38], [2.85, 4.92, 12.38], [2.85, 3.02, 12.54], [0.0, 7.05, 12.54], [0.0, 0.89, 12.71], [2.85, 1.12, 12.71], [2.85, 6.05, 13.97], [0.0, 4.03, 13.97], [1.42, 1.01, 13.97], [4.28, 1.01, 13.97], [4.11, 2.91, 13.97], [4.44, 7.17, 13.97], [1.59, 2.91, 13.97], [1.26, 7.17, 13.97], [2.85, 1.12, 15.23], [0.0, 0.89, 15.23], [0.0, 7.05, 15.4], [2.85, 3.02, 15.4], [2.85, 4.92, 15.56], [0.0, 5.15, 15.56], [0.0, 2.02, 16.82], [2.85, 0.0, 16.82], [4.28, 5.04, 16.82], [1.42, 5.04, 16.82], [1.26, 6.94, 16.82], [1.59, 3.14, 16.82], [4.44, 6.94, 16.82], [4.11, 3.14, 16.82], [0.0, 5.15, 18.08], [2.85, 4.92, 18.08], [2.85, 3.02, 18.24], [0.0, 7.05, 18.24], [0.0, 0.89, 18.41], [2.85, 1.12, 18.41], [2.85, 6.05, 19.67], [0.0, 4.03, 19.67], [1.42, 1.01, 19.67], [4.28, 1.01, 19.67], [4.11, 2.91, 19.67], [4.44, 7.17, 19.67], [1.59, 2.91, 19.67], [1.26, 7.17, 19.67], [2.85, 1.12, 20.93], [0.0, 0.89, 20.93], [0.0, 7.05, 21.1], [2.85, 3.02, 21.1], [2.85, 4.92, 21.26], [0.0, 5.15, 21.26], [0.0, 2.01, 22.5], [2.85, 7.98, 22.43], [4.28, 5.05, 22.52], [1.42, 5.05, 22.52], [1.25, 6.93, 22.53], [1.57, 3.14, 22.5], [4.45, 6.93, 22.53], [4.13, 3.14, 22.5], [0.0, 5.12, 23.86], [2.85, 4.92, 23.79], [2.85, 3.05, 23.86], [0.0, 7.0, 24.05], [0.0, 0.97, 24.19], [2.85, 1.16, 23.96], [2.85, 6.15, 25.36], [5.7, 4.01, 25.44], [1.53, 0.93, 25.19], [4.18, 0.92, 25.19], [4.14, 2.84, 25.32], [4.39, 7.24, 25.28], [1.56, 2.85, 25.32], [1.31, 7.24, 25.28], [2.85, 1.06, 26.53], [2.85, 3.0, 26.61], [2.86, 4.83, 26.74], [1.42, 0.97, 39.5], [4.27, 0.97, 39.5], [5.7, 2.98, 39.5], [2.85, 2.98, 39.5], [4.27, 2.98, 37.31], [1.42, 2.98, 37.31], [2.85, 0.97, 37.31], [5.7, 0.97, 37.31], [1.42, 0.97, 35.12], [4.27, 0.97, 35.12], [5.7, 2.98, 35.12], [2.85, 2.98, 35.12], [4.27, 2.98, 32.93], [1.42, 2.98, 32.93], [2.85, 0.97, 32.93], [5.7, 0.97, 32.93], [1.42, 0.97, 30.74], [4.27, 0.97, 30.74], [5.7, 2.98, 30.74], [2.85, 2.98, 30.74], [4.27, 2.98, 28.55], [1.42, 2.98, 28.55], [2.85, 0.97, 28.55], [5.7, 0.97, 28.55], [1.42, 5.0, 39.5], [4.27, 5.0, 39.5], [5.7, 7.01, 39.5], [2.85, 7.01, 39.5], [4.27, 7.01, 37.31], [1.42, 7.01, 37.31], [2.85, 5.0, 37.31], [5.7, 5.0, 37.31], [1.42, 5.0, 35.12], [4.27, 5.0, 35.12], [5.7, 7.01, 35.12], [2.85, 7.01, 35.12], [4.27, 7.01, 32.93], [1.42, 7.01, 32.93], [2.85, 5.0, 32.93], [5.7, 5.0, 32.93], [1.42, 5.0, 30.74], [4.27, 5.0, 30.74], [5.7, 7.01, 30.74], [2.85, 7.01, 30.74], [4.27, 7.01, 28.55], [1.42, 7.01, 28.55], [2.85, 5.0, 28.55], [5.7, 5.0, 28.55]], "relaxed_positions_A": [[2.87, 4.61, 6.58], [2.85, 3.01, 7.11], [2.85, 1.2, 7.06], [2.85, 5.99, 7.89], [5.7, 3.91, 8.47], [1.57, 0.88, 8.4], [4.13, 0.88, 8.41], [4.17, 2.83, 8.34], [4.33, 7.19, 8.33], [1.53, 2.83, 8.33], [1.37, 7.19, 8.33], [2.85, 1.16, 9.68], [0.0, 0.92, 9.39], [0.0, 7.0, 9.53], [2.85, 3.04, 9.8], [2.85, 4.9, 9.84], [0.0, 5.15, 9.84], [5.7, 1.97, 11.1], [2.85, 7.97, 11.18], [4.26, 5.07, 11.11], [1.44, 5.07, 11.11], [1.24, 6.94, 11.12], [1.56, 3.13, 11.15], [4.46, 6.94, 11.12], [4.14, 3.14, 11.15], [0.0, 5.15, 12.38], [2.85, 4.92, 12.38], [2.85, 3.02, 12.54], [0.0, 7.05, 12.54], [0.0, 0.89, 12.71], [2.85, 1.12, 12.71], [2.85, 6.05, 13.97], [0.0, 4.03, 13.97], [1.42, 1.01, 13.97], [4.28, 1.01, 13.97], [4.11, 2.91, 13.97], [4.44, 7.17, 13.97], [1.59, 2.91, 13.97], [1.26, 7.17, 13.97], [2.85, 1.12, 15.23], [0.0, 0.89, 15.23], [0.0, 7.05, 15.4], [2.85, 3.02, 15.4], [2.85, 4.92, 15.56], [0.0, 5.15, 15.56], [0.0, 2.02, 16.82], [2.85, 0.0, 16.82], [4.28, 5.04, 16.82], [1.42, 5.04, 16.82], [1.26, 6.94, 16.82], [1.59, 3.14, 16.82], [4.44, 6.94, 16.82], [4.11, 3.14, 16.82], [0.0, 5.15, 18.08], [2.85, 4.92, 18.08], [2.85, 3.02, 18.24], [0.0, 7.05, 18.24], [0.0, 0.89, 18.41], [2.85, 1.12, 18.41], [2.85, 6.05, 19.67], [0.0, 4.03, 19.67], [1.42, 1.01, 19.67], [4.28, 1.01, 19.67], [4.11, 2.91, 19.67], [4.44, 7.17, 19.67], [1.59, 2.91, 19.67], [1.26, 7.17, 19.67], [2.85, 1.12, 20.93], [0.0, 0.89, 20.93], [0.0, 7.05, 21.1], [2.85, 3.02, 21.1], [2.85, 4.92, 21.26], [0.0, 5.15, 21.26], [0.0, 2.02, 22.51], [2.85, 7.98, 22.44], [4.28, 5.05, 22.53], [1.42, 5.05, 22.53], [1.24, 6.93, 22.53], [1.58, 3.15, 22.5], [4.46, 6.93, 22.53], [4.13, 3.15, 22.5], [0.0, 5.11, 23.85], [2.85, 4.92, 23.78], [2.85, 3.06, 23.88], [-0.0, 7.0, 24.06], [0.0, 0.95, 24.17], [2.85, 1.16, 23.95], [2.85, 6.12, 25.39], [5.7, 4.03, 25.5], [1.52, 0.94, 25.19], [4.18, 0.94, 25.19], [4.14, 2.84, 25.32], [4.38, 7.24, 25.28], [1.56, 2.84, 25.32], [1.32, 7.24, 25.28], [2.85, 1.08, 26.52], [2.85, 3.01, 26.64], [2.85, 4.79, 26.75], [1.42, 0.97, 39.4], [4.27, 0.97, 39.4], [5.7, 2.99, 39.4], [2.85, 2.99, 39.4], [4.27, 2.99, 37.21], [1.42, 2.99, 37.21], [2.85, 0.97, 37.21], [5.7, 0.97, 37.21], [1.42, 0.97, 35.02], [4.27, 0.97, 35.02], [5.7, 2.99, 35.02], [2.85, 2.99, 35.02], [4.26, 2.99, 32.9], [1.44, 2.99, 32.9], [2.85, 0.97, 32.87], [5.7, 0.97, 32.87], [1.39, 0.98, 30.7], [4.3, 0.98, 30.7], [5.7, 2.99, 30.8], [2.85, 3.0, 30.76], [4.37, 3.0, 28.75], [1.33, 3.0, 28.75], [2.85, 1.0, 28.5], [5.7, 0.94, 28.43], [1.42, 5.0, 39.4], [4.27, 5.0, 39.4], [5.7, 7.02, 39.4], [2.85, 7.02, 39.4], [4.27, 7.02, 37.21], [1.42, 7.02, 37.21], [2.85, 5.0, 37.21], [5.7, 5.0, 37.21], [1.42, 5.0, 35.02], [4.27, 5.0, 35.02], [5.7, 7.02, 35.02], [2.85, 7.02, 35.02], [4.26, 7.02, 32.88], [1.44, 7.02, 32.88], [2.85, 5.01, 32.86], [5.7, 5.01, 32.87], [1.37, 5.01, 30.67], [4.33, 5.01, 30.67], [5.7, 7.02, 30.71], [2.85, 7.02, 30.78], [4.22, 7.02, 28.67], [1.48, 7.02, 28.67], [2.85, 4.99, 28.57], [5.7, 5.06, 28.25]], "largest_force_eV_per_A": 0.047}, "notes_on_the_results": {"warnings": ["ZnAl₂O₄'s bare levels, and so the dipole, are those of its partly filled plane, and may be far from a real surface's. So may the line-up, where the crystals hardly bond."]}, "run_times": ["structure search with the learned potential PET-MAD and D3 (146 atoms): 382 s on 16 vCPUs (AMD EPYC).", "r²SCAN+rVV10 potentials and edges of a bulk crystal in our DFT code (14 atoms): 7 s on 16 vCPUs (AMD EPYC).", "HSE06 band edges of a bulk crystal in our DFT code (14 atoms): 9 s on 16 vCPUs (AMD EPYC).", "r²SCAN+rVV10 relaxation of a slab in our DFT code, 3 runs (48 to 146 atoms): 78 to 2,203 s each on 16 vCPUs (AMD EPYC, Intel Xeon).", "r²SCAN+rVV10 single point of a slab in our DFT code (146 atoms): 454 s on 60 vCPUs (Intel Xeon).", "r²SCAN+rVV10 single point of a slab in our DFT code, 2 runs (48 to 98 atoms): 53 to 64 s each on 16 vCPUs (AMD EPYC)."]}